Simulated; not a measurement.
{"material": "R-3m RbLaO₂(10-14) on Fm-3m Li₂S(110)", "family": "junctions of semiconductors and insulators", "design": {"substrate": "Li2S", "film": "RbLaO2", "fit": 1}, "method": "One abrupt interface between two stoichiometric slabs in vacuum, at 0 K, with the film strained to the substrate. Indices are on the axes of each space group's standard setting. Each crystal was relaxed beforehand in r²SCAN+rVV10 in VASP. The learned potential PET-MAD ranked its faces and endings, and with D3 chose the arrangement, and but for magnetic metals and some other magnets set the film's thinning and inner displacements and each slab's far face, which DFT holds as they are. r²SCAN+rVV10 in our DFT code (PAW, 480 eV, dipole correction) relaxed up to 6 Å on each side of the interface, and the same atoms of each slab alone, for up to three pairs of endings. The values are those of the pair with the highest work of separation less the cost of its two cuts, which is the potential's less what the bare slabs gain in DFT. Band edges are those of the unstrained bulk crystals in HSE06, plus any spin–orbit shift from r²SCAN in VASP, lined up by the atoms' potentials in each slab's middle, and followed to the interface along any field there.", "check_against_measurements": {"summary": "The valence offsets were compared with published measurements on 103 pairs, whatever face was measured, and the conduction offsets on 40, many of them derived from measured gaps. They were 0.91 and 0.93 eV off (root mean square). Half of the valence offsets were within 0.38 eV, but 19 missed by over 1 eV, and the worst by 3.9 eV. Sorted afterwards, those with a face that is said to be made neutral by a partly filled plane, or with a warning of a field, did no better than predicting no change, and those with a gap of over 6 eV were about 1.2 eV off. The work and the dipole are unchecked. About a fifth of the library was added after this comparison: most of its magnets, ordered alloys and semimetals, every crystal of over 24 atoms, and those with Pr, Nd or a noble gas.", "properties": {"valence offset": {"bar": "missed, with a mean error in a change of 0.92 eV, against a bar of 0.35 and 1.76 for predicting no change", "least_change_taken_as_resolved": "0.95 eV"}, "conduction offset": {"bar": "missed, with a mean error in a change of 0.70 eV, against a bar of 0.35 and 1.42 for predicting no change", "least_change_taken_as_resolved": "0.95 eV"}}}, "known_limit": "Our DFT code often warns that a k-mesh, which is shifted off Γ, lacks the crystal's symmetry. For 107 bulk crystals with that warning, the HSE06 gaps were within 0.1 eV of VASP's. Its effect on the slabs is untested.", "warnings": ["Nothing tests how far the two crystals would react in time, or whether this interface could be grown. Other faces, endings or oxygen contents can give very different values."], "substrate": {"formula": "Li2S", "space_group": "Fm-3m", "lattice_lengths_A": [5.66, 5.66, 5.66], "face": "(110)", "cells_in_the_ending": 1, "outer_planes_before_relaxing": "Li₂S, Li₂S at 2.0 Å", "on_the_relaxed_bare_face": "each element's outermost atom lies at a depth of 0.0 Å for S and 0.1 Å for Li", "hse06_gap_eV": 4.32, "r2scan_rvv10_gap_without_spin_orbit_coupling_eV": 3.8, "spin_orbit_coupling_included": false, "bare_ionisation_energy_eV": 6.12, "bare_electron_affinity_eV": 1.8}, "film": {"formula": "RbLaO2", "space_group": "R-3m", "lattice_lengths_A": [3.722, 3.722, 19.47], "face": "(10-14)", "cells_in_the_ending": 1, "outer_planes_before_relaxing": "RbLaO, O at 0.5 Å, RbLaO at 2.8 Å", "on_the_relaxed_bare_face": "each element's outermost atom lies at a depth of 0.0 Å for Rb, 0.1 Å for O and 0.2 Å for La", "note": "The lattice lengths are the unstrained crystal's, and the bare levels the strained film's.", "hse06_gap_eV": 4.75, "r2scan_rvv10_gap_without_spin_orbit_coupling_eV": 3.78, "spin_orbit_coupling_included": true, "bare_ionisation_energy_eV": 4.65, "bare_electron_affinity_eV": -0.1}, "fit": "3 cells of RbLaO₂(10-14) on 4 of Li₂S(110), with [20-2-1] along [1-10], in 90.6 Å² and 192 atoms; the film is strained by +2.8% and +1.4% in the plane and −1.4% along its normal", "values": {"valence_offset_eV": -0.92, "conduction_offset_eV": -0.5, "work_of_separation_J_per_m2": 0.67, "shortest_distance_across_A": 1.93, "interface_dipole_eV": -2.39, "alignment": "staggered (type II), with the lower conduction edge in RbLaO₂ and the higher valence edge in Li₂S"}, "standard_errors": {}, "definitions": {"valence_offset_eV": "The film's valence edge less the substrate's.", "conduction_offset_eV": "The film's conduction edge less the substrate's.", "work_of_separation_J_per_m2": "The energy to part the interface into two relaxed slabs, with the film still strained.", "shortest_distance_across_A": "The shortest distance between an atom of the substrate and one of the film.", "interface_dipole_eV": "How far joining raises the film's levels against the substrate's, from where a common vacuum level puts them."}, "search": ["the learned potential PET-MAD, with D3's dispersion, relaxed 32 placings, and has a work of separation of 0.73 J/m² for this one", "Li₂S ends, before relaxing and in one cell of its face, in Li₂S, Li₂S at 2.0 Å", "RbLaO₂ ends, before relaxing and in one cell of its face, in RbLaO, O at 0.5 Å, RbLaO at 2.8 Å"], "other_endings": [], "bonding": "shortest distance across 1.93 Å (O–Li, the film's atom first); contacts within 1.17 times their covalent radii and 0.7 Å of both atoms' shortest: O–Li 4.4 per nm² at 1.93–2.06 Å, La–S 2.2 per nm² at 2.94–2.95 Å, Rb–S 2.2 per nm² at 3.04 Å, Rb–Li 4.4 per nm² at 3.55–3.62 Å", "structure": {"cell_A": [[8.004, 0.0, 0.0], [0.0, 11.32, 0.0], [0.0, 0.0, 48.0]], "symbols": "Li Li S Li Li S Li Li S Li Li S Li Li S Li Li S Li Li S Li Li S Li Li S Li Li S Li Li S Li Li S Li Li S Li Li S Li Li S Li Li S Li Li S Li Li S Li Li S Li Li S Li Li S Li Li S Li Li S Li Li S Li Li S Li Li S Li Li S Li Li S Li Li S Li Li S Li Li S Li Li S Li Li S Li Li S Li Li S Li Li S O Rb La O O Rb La O O Rb La O O Rb La O O Rb La O O Rb La O O Rb La O O Rb La O O Rb La O O Rb La O O Rb La O O Rb La O O Rb La O O Rb La O O Rb La O O Rb La O O Rb La O O Rb La O O Rb La O O Rb La O O Rb La O", "substrate_atoms": 108, "positions_from_the_learned_potential_A": [[2.0, 1.26, 6.72], [2.0, 4.39, 6.71], [0.0, 0.0, 6.65], [0.0, 4.26, 8.62], [0.0, 1.4, 8.62], [2.0, 2.83, 8.57], [2.0, 1.41, 10.61], [2.0, 4.25, 10.6], [4.0, 0.0, 10.62], [4.0, 4.24, 12.6], [0.0, 1.41, 12.6], [2.0, 2.83, 12.6], [2.0, 1.41, 14.6], [2.0, 4.24, 14.6], [0.0, 0.0, 14.6], [0.0, 4.24, 16.6], [4.0, 1.41, 16.6], [2.0, 2.83, 16.6], [2.0, 1.43, 18.62], [2.0, 4.23, 18.62], [8.0, 0.03, 18.58], [7.92, 4.24, 20.63], [7.92, 1.42, 20.63], [2.01, 2.83, 20.71], [2.02, 1.16, 22.4], [2.02, 4.49, 22.42], [0.03, 11.24, 22.48], [2.0, 6.92, 6.72], [2.0, 10.05, 6.71], [0.0, 5.66, 6.65], [0.0, 9.92, 8.62], [0.0, 7.06, 8.62], [2.0, 8.49, 8.57], [2.0, 7.07, 10.61], [2.0, 9.91, 10.6], [4.0, 5.66, 10.62], [4.0, 9.9, 12.6], [0.0, 7.07, 12.6], [2.0, 8.49, 12.6], [2.0, 7.07, 14.6], [2.0, 9.9, 14.6], [0.0, 5.66, 14.6], [0.0, 9.9, 16.6], [4.0, 7.07, 16.6], [2.0, 8.49, 16.6], [1.99, 7.03, 18.54], [2.0, 9.94, 18.54], [8.0, 5.63, 18.58], [7.94, 9.91, 20.5], [7.94, 7.07, 20.5], [1.99, 8.49, 20.47], [1.98, 7.0, 22.23], [1.98, 9.96, 22.24], [0.03, 5.73, 22.48], [6.0, 1.26, 6.72], [6.01, 4.39, 6.71], [4.01, 0.0, 6.65], [4.0, 4.26, 8.62], [4.0, 1.4, 8.62], [6.0, 2.83, 8.57], [6.0, 1.41, 10.61], [6.01, 4.25, 10.6], [0.0, 0.0, 10.62], [8.0, 4.24, 12.6], [4.0, 1.41, 12.6], [6.0, 2.83, 12.6], [6.0, 1.41, 14.6], [6.0, 4.24, 14.6], [4.0, 0.0, 14.6], [4.0, 4.24, 16.6], [8.0, 1.41, 16.6], [6.0, 2.83, 16.6], [6.0, 1.45, 18.63], [6.0, 4.22, 18.62], [4.0, 0.02, 18.58], [4.08, 4.24, 20.61], [4.09, 1.42, 20.62], [6.0, 2.83, 20.72], [6.0, 0.99, 23.19], [6.0, 4.63, 23.16], [3.98, 11.18, 22.45], [6.0, 6.92, 6.72], [6.01, 10.05, 6.71], [4.01, 5.66, 6.65], [4.0, 9.92, 8.62], [4.0, 7.06, 8.62], [6.0, 8.49, 8.57], [6.0, 7.07, 10.61], [6.01, 9.91, 10.6], [0.0, 5.66, 10.62], [8.0, 9.9, 12.6], [4.0, 7.07, 12.6], [6.0, 8.49, 12.6], [6.0, 7.07, 14.6], [6.0, 9.9, 14.6], [4.0, 5.66, 14.6], [4.0, 9.9, 16.6], [8.0, 7.07, 16.6], [6.0, 8.49, 16.6], [6.01, 7.05, 18.56], [6.01, 9.93, 18.56], [4.0, 5.64, 18.58], [4.05, 9.87, 20.47], [4.05, 7.11, 20.47], [6.01, 8.49, 20.56], [5.99, 7.29, 22.74], [5.99, 9.67, 22.74], [3.97, 5.79, 22.44], [7.79, 8.47, 41.18], [5.28, 10.36, 41.35], [1.22, 10.37, 41.08], [2.9, 8.47, 40.92], [1.54, 10.37, 38.77], [7.09, 8.48, 38.5], [3.17, 8.48, 38.57], [4.74, 6.59, 38.33], [3.34, 8.48, 36.11], [0.94, 10.36, 35.89], [4.95, 10.36, 35.89], [6.55, 8.46, 35.67], [5.17, 10.37, 33.46], [2.77, 8.48, 33.24], [6.78, 8.47, 33.24], [0.38, 6.57, 33.02], [7.0, 8.48, 30.81], [4.61, 10.36, 30.59], [0.61, 10.36, 30.59], [2.21, 8.46, 30.37], [0.82, 10.33, 28.18], [6.45, 8.46, 27.99], [2.46, 8.47, 27.94], [4.07, 6.6, 27.68], [2.65, 8.47, 25.58], [0.27, 6.67, 25.36], [4.18, 6.56, 25.25], [5.6, 8.48, 24.39], [7.79, 0.92, 41.18], [5.28, 2.81, 41.35], [1.22, 2.82, 41.08], [2.9, 0.93, 40.92], [1.54, 2.82, 38.77], [7.09, 0.93, 38.5], [3.17, 0.93, 38.57], [4.74, 10.36, 38.33], [3.34, 0.94, 36.11], [0.94, 2.82, 35.89], [4.95, 2.81, 35.89], [6.55, 0.91, 35.67], [5.17, 2.82, 33.46], [2.77, 0.93, 33.24], [6.78, 0.93, 33.24], [0.38, 10.35, 33.02], [7.0, 0.94, 30.81], [4.61, 2.82, 30.59], [0.61, 2.81, 30.59], [2.21, 0.91, 30.37], [0.82, 2.81, 28.17], [6.44, 0.95, 27.86], [2.41, 0.92, 27.93], [4.07, 10.35, 27.68], [2.61, 0.94, 25.61], [0.25, 10.3, 25.36], [4.18, 10.39, 25.25], [5.7, 1.0, 25.1], [7.79, 4.7, 41.18], [5.28, 6.59, 41.35], [1.22, 6.59, 41.08], [2.9, 4.7, 40.92], [1.54, 6.59, 38.77], [7.09, 4.7, 38.5], [3.17, 4.7, 38.57], [4.74, 2.82, 38.33], [3.34, 4.71, 36.11], [0.94, 6.59, 35.89], [4.95, 6.58, 35.89], [6.55, 4.69, 35.67], [5.17, 6.6, 33.46], [2.77, 4.7, 33.24], [6.78, 4.7, 33.24], [0.38, 2.8, 33.02], [7.0, 4.71, 30.81], [4.61, 6.59, 30.59], [0.61, 6.58, 30.59], [2.21, 4.69, 30.37], [0.82, 6.6, 28.18], [6.44, 4.65, 27.86], [2.4, 4.7, 27.93], [4.04, 2.81, 27.68], [2.61, 4.7, 25.6], [0.22, 2.8, 24.98], [4.18, 2.82, 25.34], [5.69, 4.62, 25.09]], "relaxed_positions_A": [[2.0, 1.26, 6.72], [2.0, 4.39, 6.71], [0.0, 0.0, 6.65], [0.0, 4.26, 8.62], [0.0, 1.4, 8.62], [2.0, 2.83, 8.57], [2.0, 1.41, 10.61], [2.0, 4.25, 10.6], [4.0, 0.0, 10.62], [4.0, 4.24, 12.6], [0.0, 1.41, 12.6], [2.0, 2.83, 12.6], [2.0, 1.41, 14.6], [2.0, 4.24, 14.6], [0.0, 0.0, 14.6], [0.0, 4.24, 16.6], [4.0, 1.41, 16.6], [2.0, 2.83, 16.6], [2.0, 1.43, 18.65], [2.0, 4.23, 18.65], [8.0, 0.03, 18.59], [7.92, 4.24, 20.68], [7.92, 1.41, 20.68], [2.02, 2.83, 20.76], [2.03, 1.16, 22.48], [2.03, 4.49, 22.49], [0.04, 11.23, 22.52], [2.0, 6.92, 6.72], [2.0, 10.05, 6.71], [0.0, 5.66, 6.65], [0.0, 9.92, 8.62], [0.0, 7.06, 8.62], [2.0, 8.49, 8.57], [2.0, 7.07, 10.61], [2.0, 9.91, 10.6], [4.0, 5.66, 10.62], [4.0, 9.9, 12.6], [0.0, 7.07, 12.6], [2.0, 8.49, 12.6], [2.0, 7.07, 14.6], [2.0, 9.9, 14.6], [0.0, 5.66, 14.6], [0.0, 9.9, 16.6], [4.0, 7.07, 16.6], [2.0, 8.49, 16.6], [1.99, 7.04, 18.56], [2.0, 9.94, 18.56], [8.0, 5.63, 18.59], [7.94, 9.91, 20.54], [7.94, 7.06, 20.54], [1.99, 8.49, 20.49], [1.99, 7.02, 22.28], [1.99, 9.95, 22.28], [0.04, 5.74, 22.52], [6.0, 1.26, 6.72], [6.01, 4.39, 6.71], [4.01, 0.0, 6.65], [4.0, 4.26, 8.62], [4.0, 1.4, 8.62], [6.0, 2.83, 8.57], [6.0, 1.41, 10.61], [6.01, 4.25, 10.6], [0.0, 0.0, 10.62], [8.0, 4.24, 12.6], [4.0, 1.41, 12.6], [6.0, 2.83, 12.6], [6.0, 1.41, 14.6], [6.0, 4.24, 14.6], [4.0, 0.0, 14.6], [4.0, 4.24, 16.6], [8.0, 1.41, 16.6], [6.0, 2.83, 16.6], [6.01, 1.45, 18.64], [6.01, 4.21, 18.64], [4.01, 0.02, 18.58], [4.1, 4.25, 20.65], [4.1, 1.41, 20.65], [6.0, 2.83, 20.76], [6.01, 0.98, 23.25], [6.0, 4.66, 23.24], [3.98, 11.18, 22.47], [6.0, 6.92, 6.72], [6.01, 10.05, 6.71], [4.01, 5.66, 6.65], [4.0, 9.92, 8.62], [4.0, 7.06, 8.62], [6.0, 8.49, 8.57], [6.0, 7.07, 10.61], [6.01, 9.91, 10.6], [0.0, 5.66, 10.62], [8.0, 9.9, 12.6], [4.0, 7.07, 12.6], [6.0, 8.49, 12.6], [6.0, 7.07, 14.6], [6.0, 9.9, 14.6], [4.0, 5.66, 14.6], [4.0, 9.9, 16.6], [8.0, 7.07, 16.6], [6.0, 8.49, 16.6], [6.01, 7.05, 18.57], [6.01, 9.93, 18.57], [4.01, 5.63, 18.58], [4.06, 9.87, 20.5], [4.06, 7.1, 20.5], [6.01, 8.49, 20.58], [5.99, 7.3, 22.79], [5.99, 9.66, 22.79], [3.98, 5.79, 22.47], [7.76, 8.48, 41.23], [5.25, 10.37, 41.41], [1.19, 10.37, 41.13], [2.87, 8.48, 40.97], [1.51, 10.37, 38.82], [7.06, 8.48, 38.55], [3.14, 8.48, 38.62], [4.71, 6.6, 38.38], [3.31, 8.49, 36.16], [0.91, 10.37, 35.94], [4.92, 10.36, 35.94], [6.52, 8.47, 35.72], [5.14, 10.38, 33.51], [2.74, 8.48, 33.29], [6.75, 8.48, 33.29], [0.35, 6.58, 33.07], [6.97, 8.49, 30.86], [4.58, 10.37, 30.64], [0.58, 10.36, 30.64], [2.18, 8.47, 30.42], [0.81, 10.34, 28.22], [6.42, 8.47, 28.02], [2.44, 8.47, 27.99], [4.05, 6.61, 27.71], [2.64, 8.47, 25.6], [0.22, 6.66, 25.42], [4.17, 6.56, 25.3], [5.64, 8.48, 24.43], [7.76, 0.93, 41.23], [5.25, 2.82, 41.41], [1.19, 2.83, 41.13], [2.87, 0.93, 40.97], [1.51, 2.82, 38.82], [7.06, 0.94, 38.55], [3.14, 0.94, 38.62], [4.71, 10.37, 38.38], [3.31, 0.94, 36.16], [0.91, 2.82, 35.94], [4.92, 2.82, 35.94], [6.52, 0.92, 35.72], [5.14, 2.83, 33.51], [2.74, 0.94, 33.29], [6.75, 0.93, 33.29], [0.35, 10.35, 33.07], [6.97, 0.94, 30.86], [4.58, 2.82, 30.64], [0.58, 2.82, 30.64], [2.18, 0.92, 30.42], [0.81, 2.81, 28.2], [6.42, 0.96, 27.93], [2.38, 0.93, 27.98], [4.05, 10.34, 27.71], [2.6, 0.93, 25.63], [0.22, 10.3, 25.42], [4.17, 10.38, 25.3], [5.72, 0.99, 25.15], [7.76, 4.7, 41.23], [5.25, 6.59, 41.41], [1.19, 6.6, 41.13], [2.87, 4.71, 40.97], [1.51, 6.6, 38.82], [7.06, 4.71, 38.55], [3.14, 4.71, 38.62], [4.71, 2.82, 38.38], [3.31, 4.72, 36.16], [0.91, 6.59, 35.94], [4.92, 6.59, 35.94], [6.52, 4.69, 35.72], [5.14, 6.6, 33.51], [2.74, 4.71, 33.29], [6.75, 4.7, 33.29], [0.35, 2.81, 33.07], [6.97, 4.72, 30.86], [4.58, 6.59, 30.64], [0.58, 6.59, 30.64], [2.18, 4.69, 30.42], [0.81, 6.6, 28.22], [6.42, 4.66, 27.93], [2.38, 4.7, 27.98], [4.02, 2.82, 27.71], [2.61, 4.7, 25.63], [0.23, 2.82, 25.05], [4.18, 2.81, 25.39], [5.71, 4.64, 25.15]], "largest_force_eV_per_A": 0.076}, "run_times": ["structure search with the learned potential PET-MAD and D3 (192 atoms): 257 s on 16 vCPUs (AMD EPYC).", "r²SCAN+rVV10 potentials and edges of a bulk crystal in our DFT code, 2 runs (3 to 4 atoms): 6 to 8 s each on 16 vCPUs (AMD EPYC).", "HSE06 band edges of a bulk crystal in our DFT code, 2 runs (3 to 4 atoms): 5 to 8 s each on 16 vCPUs (AMD EPYC).", "r²SCAN+rVV10 relaxation of a slab in our DFT code, 3 runs (84 to 192 atoms): 32 to 374 s each on 16 vCPUs (Intel Xeon).", "r²SCAN+rVV10 single point of a slab in our DFT code, 3 runs (84 to 192 atoms): 33 to 206 s each on 16 vCPUs (Intel Xeon)."]}